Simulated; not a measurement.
{"property": "segregation of a dopant, solute or vacancy to a planar fault", "host": "Ir", "host_structure": "fcc", "fault": "coherent twin boundary on (1 1 1)", "guest": "interstitial B", "series": ["Interstitials at the coherent twin boundary on (1 1 1) in fcc Ir"], "definition": "A segregation energy is that of the cell with the guest at a site, less that with it at the reference, 7.8 Å from the fault's middle. A negative one means that the fault binds the guest.", "method": "r²SCAN, with plane waves and PAW, in a fixed periodic cell of 192 sites, in which the faults lie 18 Å apart and the guest 9.4 Å from its images. The learned potential PET-MAD, which knows no charge, relaxed 11 starts, in the empty spheres near the fault and far from it. r²SCAN relaxed every atom from 3 starts, among them the potential's lowest forms, keeping each start's symmetry. The plane waves faded out smoothly about a cutoff of 570 eV, with Gaussian smearing of 0.2 eV, and energies are taken to zero width. It was relaxed on 4×4×1 k-points, and its energy is on 7×7×2. The DFT code's search for lower electronic states ran on each final structure, on the coarser mesh, and included magnetic ones. PBEsol and RPBE repeated the main sites as single points on r²SCAN's structures, at 330 and 330 eV. The structures were scaled by 0.996 for PBEsol and 1.011 for RPBE, which brings the pure host to that functional's own volume. There is no spin–orbit coupling, and no vibration or temperature. Neighbours are listed out to 3.32 Å, or to 1.22 times the nearest one's distance if that is more.", "known_errors": "These segregation energies haven't been checked against measurements. Wider or longer cells, or denser k-meshes, moved the energies of ten substitutional solutes in nonmagnetic elemental metals by 0.005 eV (5%) on average, and at most by 0.02. Larger cells weren't tried in compounds. A search with three times the starts and no symmetry changed one of 13 cases drawn at random, none of them an interstitial, by over 0.01 eV. That was Ni in TiN, by 0.06, which can leave its site in several directions. A metal's expansion is an estimate, corrected by the finer mesh's stress and a guessed stiffness, and can differ by 0.05 Å from its relaxed structure's.", "segregation_energy_on_the_lowest_site_found_in_the_fault's_own_layers_eV": {"r2SCAN": 0.213, "PBEsol": 0.224, "RPBE": 0.209}, "agreement": "The methods agree on the sign. They span 0.015, or 7% of their mean size.", "lowest_site_near_the_fault": {"height_ang": -3.33, "segregation_energy_eV": {"r2SCAN": 0.053, "PBEsol": 0.046, "RPBE": 0.044}}, "sites": [{"height_ang": -1.16, "segregation_energy_eV": {"r2SCAN": 0.213, "PBEsol": 0.224, "RPBE": 0.209}, "r2SCAN": {"neighbours_ang": "3 Ir at 2.042, 3 Ir at 2.068", "bader_charge_e": 0.34, "segregation_on_the_coarser_mesh_eV": 0.206}}, {"height_ang": -3.33, "segregation_energy_eV": {"r2SCAN": 0.053, "PBEsol": 0.046, "RPBE": 0.044}, "r2SCAN": {"neighbours_ang": "6 Ir at 2.053", "bader_charge_e": 0.39, "segregation_on_the_coarser_mesh_eV": 0.041}}, {"height_ang": -7.77, "role": "the reference", "stands_at_eV": 0.0, "r2SCAN": {"neighbours_ang": "6 Ir at 2.055", "bader_charge_e": 0.39}}], "relaxation_volume_at_the_reference_from_the_cell's_pressure_r2SCAN_ang3": 8.7, "clean_fault_r2SCAN": {"energy_mJ_per_m2": 203, "expansion_along_the_normal_ang": 0.0, "volume_for_each_site_ang3": 14.22}, "perfect_crystal_r2SCAN": {"space_group": "Fm-3m (225)", "unstrained_cell_to_which_the_indices_refer": {"a_ang": 3.845, "b_ang": 3.845, "c_ang": 3.845, "alpha": 90.0, "beta": 90.0, "gamma": 90.0}, "bulk_modulus_at_fixed_shape_and_sites_GPa": 377}, "structures_r2SCAN": {"about": "The atoms are those nearest the guest, in Å from it, with z along the fault's normal.", "cell_ang": [[8.157, -4.709, 0.0], [0.0, 9.419, 0.0], [0.0, 0.0, 35.528]], "at_a_height_of_-1.16_ang": ["B 0.000 0.000 0.000", "Ir -1.455 0.840 -1.160", "Ir 0.000 -1.680 -1.160", "Ir 1.455 0.840 -1.160", "Ir -1.437 -0.830 1.235", "Ir 0.000 1.659 1.235", "Ir 1.437 -0.830 1.235", "Ir 0.000 0.000 -3.326", "Ir -2.739 -1.581 -1.084", "Ir 2.739 -1.581 -1.084", "Ir 0.000 3.162 -1.084", "Ir 2.736 1.580 1.171", "Ir 0.000 -3.160 1.171", "Ir -2.736 1.580 1.171", "Ir -1.364 0.788 3.422", "Ir 0.000 -1.575 3.422", "Ir 1.364 0.788 3.422", "Ir 1.356 2.366 -3.309", "Ir 2.727 -0.008 -3.309", "Ir -1.371 -2.357 -3.309", "Ir 1.371 -2.357 -3.309", "Ir -2.727 -0.008 -3.309", "Ir -1.356 2.366 -3.309", "Ir -2.719 3.156 -1.077", "Ir 1.374 -3.932 -1.077", "Ir -1.363 3.925 1.170", "Ir 2.718 -3.143 1.170", "Ir -2.737 -1.580 3.447", "Ir 2.737 -1.580 3.447", "Ir 0.000 3.160 3.447"], "at_the_reference": ["B 0.000 0.000 0.000", "Ir -1.449 -0.836 -1.194", "Ir 1.449 0.837 1.193", "Ir 0.000 1.673 -1.194", "Ir 1.449 -0.836 -1.194", "Ir 0.000 -1.673 1.193", "Ir -1.449 0.837 1.193", "Ir 2.737 1.580 -1.125", "Ir -2.738 -1.581 1.123", "Ir 0.000 -3.161 -1.125", "Ir 2.738 -1.581 1.123", "Ir -2.737 1.580 -1.125", "Ir 0.000 3.162 1.123", "Ir 0.000 0.000 -3.377", "Ir 0.000 0.000 3.380", "Ir 1.372 -3.930 1.114", "Ir -2.718 3.153 1.114", "Ir -1.371 3.930 -1.115", "Ir 2.718 -3.153 -1.115", "Ir 1.368 2.357 -3.358", "Ir 2.726 0.006 -3.358", "Ir -1.357 -2.364 -3.358", "Ir 1.357 -2.364 -3.358", "Ir -2.726 0.006 -3.358", "Ir -1.368 2.357 -3.358", "Ir 1.357 2.364 3.360", "Ir 2.726 -0.007 3.360", "Ir -1.369 -2.357 3.360", "Ir 1.369 -2.357 3.360", "Ir -2.726 -0.007 3.360"]}, "run_times": ["r²SCAN relaxation of the perfect crystal, in the DFT code (1 atoms): 14 s on 8 vCPUs (AMD EPYC).", "r²SCAN relaxation of a fault, with single points of it and of the perfect crystal, in the DFT code, in which at least one calculation stopped for want of memory (16 atoms): 831 s on 16 vCPUs (AMD EPYC).", "a search of a guest's sites and forms on the learned potential PET-MAD (192 atoms): 48 s on 16 vCPUs (AMD EPYC).", "r²SCAN runs of the wide cell without a guest, in the DFT code (192 atoms): 158 s on 16 vCPUs (Intel Xeon).", "r²SCAN runs of the wide cell without a guest, in the DFT code (192 atoms): 569 s on 32 vCPUs (AMD EPYC).", "r²SCAN relaxation and single point of a guest at one site, in the DFT code, 3 runs (193 atoms): 2,060 to 2,562 s each on 32 vCPUs (AMD EPYC).", "PBEsol search for the perfect crystal's volume, in the DFT code (1 atoms): 5 s on 8 vCPUs (AMD EPYC).", "PBEsol single points on r²SCAN's structures, in the DFT code, 3 runs (193 atoms): 1,415 to 1,729 s each on 16 vCPUs (AMD EPYC).", "RPBE search for the perfect crystal's volume, in the DFT code (1 atoms): 4 s on 8 vCPUs (AMD EPYC).", "RPBE single points on r²SCAN's structures, in the DFT code, 3 runs (193 atoms): 1,286 to 1,617 s each on 16 vCPUs (AMD EPYC, Intel Xeon)."]}